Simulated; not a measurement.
{"material": "P6/mmm La₁₀Si₈O₃(10-10) on R-3m Sr₃P₂O₈(0001)", "family": "metals on semiconductors and insulators", "design": {"substrate": "Sr3P2O8", "film": "La10Si8O3", "fit": 1}, "method": "One abrupt interface between two stoichiometric slabs in vacuum, at 0 K, with the film strained to the substrate. Indices are on the axes of each space group's standard setting. Each crystal was relaxed beforehand in r²SCAN+rVV10 in VASP. The learned potential PET-MAD ranked its faces and endings, and with D3 chose the arrangement, and but for magnetic metals and some other magnets set the film's thinning and inner displacements and each slab's far face, which DFT holds as they are. r²SCAN+rVV10 in our DFT code (PAW, 480 eV, dipole correction) relaxed up to 6 Å on each side of the interface, and the same atoms of each slab alone, for up to three pairs of endings. The values are those of the pair with the highest work of separation less the cost of its two cuts, which is the potential's less what the bare slabs gain in DFT. Band edges are those of the unstrained bulk crystals in HSE06, plus any spin–orbit shift from r²SCAN in VASP, lined up by the atoms' potentials in each slab's middle, and followed to the interface along any field there.", "check_against_measurements": {"summary": "The barriers were compared with published measurements on 249 pairs, whatever face was measured and with a pair's two barriers related by its measured gap, and were 0.45 eV off for electrons and 0.53 for holes (root mean square), with the largest misses on wide gaps. Their differences between two substrates under one metal beat predicting none, though for electrons only narrowly without the gaps of over 5 eV, but those between two metals on one substrate didn't: they were 0.44 eV off against 0.38, though 70% of those measured at 0.2 eV or more had the right sign. The works were compared with those of 62 pairs, mostly from liquid drops on ceramics or glass and then raised by 28% (the median by which the solid metals' calculated surface energies exceed their liquids' measured surface tensions), and were 0.76 J/m² too high on average, most of all on nitrides, SiC and diamond, and their differences were worse than predicting none (1.04 against 0.54 J/m²). The dipole is unchecked. Where two metals' barriers were calculated to differ by 0.65 eV or more, the measured difference was typically a third of that, so a ranking of metals is the calculation's, and may not hold in real contacts. The 25 electron barriers that were calculated at 0.6 eV or less, with 1.5 eV or more for holes, were 0.5 eV too low on average. About a fifth of the library was added after this comparison: most of its magnets, ordered alloys and semimetals, every crystal of over 24 atoms, and those with Pr, Nd or a noble gas. Eleven electron barriers with those metals, seven of them Cr's, were then 0.77 eV off, or 0.43 without Cr on BN, which was 2.2 eV too low. Three more were stopped unfinished.", "properties": {"electron barrier": {"bar": "missed, with an error in a change of substrate of 0.63 eV, against a bar of 0.40 and 1.31 for predicting no change", "least_change_taken_as_resolved": "0.65 eV"}, "hole barrier": {"bar": "missed, with an error in a change of substrate of 0.80 eV, against a bar of 0.40 and 1.71 for predicting no change", "least_change_taken_as_resolved": "0.8 eV"}}, "failed": {"a barrier's change between two metals on one substrate": "an error of 0.44 eV, against a bar of 0.40 and 0.38 for predicting no change", "work of separation": "an error in a change of 1.04 J/m², against a bar of 0.45 and 0.54 for predicting no change"}}, "known_limit": "Against measurements of liquid metals on crystals with a gap, this method's works of separation did worse than predicting no change. They are those of ideal, clean faces, and can be many times the measured ones, above all on diamond, SiC and nitrides. Our DFT code often warns that a k-mesh, which is shifted off Γ, lacks the crystal's symmetry. For 107 bulk crystals with that warning, the HSE06 gaps were within 0.1 eV of VASP's. Its effect on the slabs is untested.", "warnings": ["Nothing tests how far the two crystals would react in time, or whether this interface could be grown. Other faces, endings or oxygen contents can give very different values."], "caution": "Some of these results are doubtful; see the notes after them.", "substrate": {"formula": "Sr3P2O8", "space_group": "R-3m", "lattice_lengths_A": [5.363, 5.363, 19.742], "face": "(0001)", "cells_in_the_ending": 1, "outer_planes_before_relaxing": "Sr, O₃ at 0.5 Å, P at 1.1 Å, SrO₂ at 2.5 Å", "on_the_relaxed_bare_face": "each element's outermost atom lies at a depth of 0.0 Å for Sr, 0.3 Å for O and 0.9 Å for P", "hse06_gap_eV": 7.53, "r2scan_rvv10_gap_without_spin_orbit_coupling_eV": 6.48, "spin_orbit_coupling_included": true, "bare_ionisation_energy_eV": 5.41, "bare_electron_affinity_eV": -2.12}, "film": {"formula": "La10Si8O3", "space_group": "P6/mmm", "lattice_lengths_A": [10.943, 10.943, 4.663], "face": "(10-10)", "cells_in_the_ending": 1, "outer_planes_before_relaxing": "La₂Si₂, Si at 1.2 Å, La at 2.0 Å, La₂O₂ at 2.7 Å", "on_the_relaxed_bare_face": "each element's outermost atom lies at a depth of 0.0 Å for La, 0.0 Å for Si and 2.4 Å for O", "note": "The lattice lengths are the unstrained crystal's, and the bare levels the strained film's.", "bare_work_function_eV": 3.02}, "fit": "2 cells of La₁₀Si₈O₃(10-10) on 4 of Sr₃P₂O₈(0001), with [0001] along [10-10], in 99.6 Å² and 240 atoms; the film is strained by −0.4% and −2.0% in the plane and +1.0% along its normal", "values": {"electron_barrier_eV": 2.63, "hole_barrier_eV": 4.91, "work_of_separation_J_per_m2": 0.96, "shortest_distance_across_A": 2.49, "interface_dipole_eV": 2.51}, "standard_errors": {}, "definitions": {"electron_barrier_eV": "The substrate's conduction edge less the Fermi level.", "hole_barrier_eV": "The Fermi level less the substrate's valence edge.", "work_of_separation_J_per_m2": "The energy to part the interface into two relaxed slabs, with the film still strained.", "shortest_distance_across_A": "The shortest distance between an atom of the substrate and one of the film.", "interface_dipole_eV": "How far joining raises the film's levels against the substrate's, from where a common vacuum level puts them."}, "search": ["the learned potential PET-MAD, with D3's dispersion, relaxed 32 placings of 3 pairs of endings, and has a work of separation of 1.11 J/m² for this one", "Sr₃P₂O₈ ends, before relaxing and in one cell of its face, in Sr, O₃ at 0.5 Å, P at 1.1 Å, SrO₂ at 2.5 Å", "La₁₀Si₈O₃ ends, before relaxing and in one cell of its face, in La₂Si₂, Si at 1.2 Å, La at 2.0 Å, La₂O₂ at 2.7 Å"], "other_endings": ["in the same DFT with La₁₀Si₈O₃ ending in La₂Si₂O, La₂Si₂ at 2.0 Å, which ranks 0.30 J/m² behind: electron barrier 3.07 eV, hole barrier 4.46 eV, dipole +2.00 eV and work of separation 0.66 J/m², with a bare work function of 2.95 eV for La₁₀Si₈O₃ and La–O nearest across (its joined cell's furthest atom, of La, moved 0.67 Å)", "in the same DFT with La₁₀Si₈O₃ ending in LaO, La at 0.8 Å, Si at 1.6 Å, La₂Si₂ at 2.7 Å (the cut goes through a plane of La₂O₂, and leaves it partly filled, with LaO), which ranks 0.31 J/m² behind: electron barrier 2.37 eV, hole barrier 5.16 eV, dipole +2.14 eV and work of separation 0.62 J/m², with a bare work function of 2.39 eV for La₁₀Si₈O₃ and O–Sr nearest across (its joined cell's furthest atom, of La, moved 0.78 Å; less sure, for a field in a slab and an unsettled relaxation)"], "bonding": "shortest distance across 2.49 Å (La–O, the film's atom first); contacts within 1.17 times their covalent radii and 0.7 Å of both atoms' shortest: La–O 8.0 per nm² at 2.49–3.11 Å, Si–Sr 4.0 per nm² at 2.99–3.50 Å", "structure": {"cell_A": [[0.0, 9.289, 0.0], [-10.727, 0.0, 0.0], [0.0, 0.0, 51.2]], "symbols": "Sr O O O P O Sr O P O O O Sr Sr O O O P O Sr O P O O O Sr Sr O O O P O Sr O P O O O Sr Sr O O O P O Sr O P O O O Sr Sr O O O P O Sr O P O O O Sr Sr O O O P O Sr O P O O O Sr Sr O O O P O Sr O P O O O Sr Sr O O O P O Sr O P O O O Sr Sr O O O P O Sr O P O O O Sr Sr O O O P O Sr O P O O O Sr Sr O O O P O Sr O P O O O Sr Sr O O O P O Sr O P O O O Sr La La Si Si O La La Si Si Si La La La O O La Si Si Si La La La La Si Si O La La Si Si Si La La La O O La Si Si Si La La La La Si Si O La La Si Si Si La La La O O La Si Si Si La La La La Si Si O La La Si Si Si La La La O O La Si Si Si La La", "substrate_atoms": 156, "positions_from_the_learned_potential_A": [[-5.36, 9.29, 6.61], [-1.43, 2.27, 6.99], [-3.93, 2.28, 6.99], [-2.69, 0.1, 6.98], [-2.68, 1.55, 7.52], [-5.36, 9.28, 8.92], [-5.36, 3.1, 8.93], [-2.68, 1.54, 9.06], [-5.36, 9.29, 10.45], [-3.95, 3.92, 10.96], [-6.78, 3.91, 10.97], [-5.36, 1.46, 10.96], [-2.68, 1.55, 11.49], [-5.36, 3.1, 13.04], [-4.11, 0.73, 13.58], [-1.26, 0.73, 13.58], [-2.68, 3.19, 13.58], [-2.68, 4.64, 14.11], [-5.36, 3.1, 15.47], [-2.68, 1.55, 15.55], [-2.68, 4.64, 15.64], [-5.36, 3.1, 17.0], [-6.62, 2.37, 17.53], [-4.11, 2.37, 17.53], [-5.36, 4.55, 17.53], [-8.04, 4.64, 18.07], [-2.68, 1.55, 19.62], [-4.07, 3.79, 20.2], [-6.61, 3.83, 20.34], [-5.37, 1.64, 20.11], [-5.33, 3.07, 20.72], [-2.53, 1.07, 22.79], [-5.25, 0.27, 22.18], [-5.21, 2.88, 22.25], [-2.63, 1.71, 24.18], [-3.96, 1.23, 24.82], [-1.51, 1.13, 25.12], [-2.51, 3.23, 24.19], [-5.79, 3.13, 24.61], [-8.04, 4.64, 6.61], [-4.11, 6.91, 6.99], [-6.61, 6.93, 6.99], [-5.37, 4.75, 6.98], [-5.36, 6.19, 7.52], [-8.05, 4.64, 8.92], [-8.04, 7.75, 8.93], [-5.37, 6.18, 9.06], [-8.05, 4.64, 10.45], [-6.63, 8.56, 10.96], [-9.47, 8.56, 10.97], [-8.04, 6.1, 10.96], [-5.36, 6.19, 11.49], [-8.04, 7.74, 13.04], [-6.79, 5.37, 13.58], [-3.94, 5.37, 13.58], [-5.36, 7.84, 13.58], [-5.36, 9.29, 14.11], [-8.04, 7.74, 15.47], [-5.36, 6.19, 15.55], [-5.36, 9.29, 15.64], [-8.04, 7.74, 17.0], [-9.3, 7.02, 17.53], [-6.79, 7.02, 17.53], [-8.04, 9.19, 17.53], [-10.73, 9.29, 18.07], [-5.36, 6.19, 19.62], [-6.8, 8.47, 20.35], [-9.34, 8.44, 20.2], [-8.05, 6.29, 20.11], [-8.09, 7.71, 20.73], [-5.02, 5.88, 22.04], [-8.13, 4.91, 22.18], [-8.22, 7.51, 22.25], [-5.2, 6.2, 23.53], [-6.5, 5.55, 24.03], [-3.99, 5.64, 24.34], [-5.24, 7.72, 23.77], [-7.62, 7.78, 24.61], [-10.73, 9.29, 6.61], [-6.79, 2.27, 6.99], [-9.29, 2.28, 6.99], [-8.06, 0.1, 6.98], [-8.05, 1.55, 7.52], [-0.0, 9.28, 8.92], [-10.72, 3.1, 8.93], [-8.05, 1.54, 9.06], [-0.0, 9.29, 10.45], [-9.31, 3.92, 10.96], [-1.42, 3.91, 10.97], [-10.72, 1.46, 10.96], [-8.04, 1.55, 11.49], [-10.73, 3.1, 13.04], [-9.47, 0.73, 13.58], [-6.62, 0.73, 13.58], [-8.04, 3.19, 13.58], [-8.04, 4.64, 14.11], [-10.73, 3.1, 15.47], [-8.04, 1.55, 15.55], [-8.04, 4.64, 15.64], [-10.73, 3.1, 17.0], [-1.26, 2.37, 17.53], [-9.47, 2.37, 17.53], [-10.73, 4.55, 17.53], [-2.68, 4.64, 18.07], [-8.04, 1.55, 19.62], [-9.51, 3.84, 20.33], [-1.29, 3.83, 20.25], [-0.05, 1.64, 20.09], [-0.05, 3.05, 20.74], [-8.39, 1.24, 22.04], [-0.02, 0.13, 22.18], [-0.15, 2.84, 22.25], [-8.21, 1.55, 23.52], [-9.41, 0.98, 24.34], [-6.91, 0.91, 24.02], [-8.18, 3.07, 23.77], [-10.65, 3.38, 24.57], [-2.68, 4.64, 6.61], [-9.47, 6.91, 6.99], [-1.25, 6.93, 6.99], [-0.01, 4.75, 6.98], [-0.0, 6.19, 7.52], [-2.68, 4.64, 8.92], [-2.68, 7.75, 8.93], [-0.0, 6.18, 9.06], [-2.68, 4.64, 10.45], [-1.26, 8.56, 10.96], [-4.1, 8.56, 10.97], [-2.68, 6.1, 10.96], [-10.73, 6.19, 11.49], [-2.68, 7.74, 13.04], [-1.42, 5.37, 13.58], [-9.3, 5.37, 13.58], [-10.73, 7.84, 13.58], [-0.0, 9.29, 14.11], [-2.68, 7.74, 15.47], [-10.73, 6.19, 15.55], [-0.0, 9.29, 15.64], [-2.68, 7.74, 17.0], [-3.94, 7.02, 17.53], [-1.42, 7.02, 17.53], [-2.68, 9.19, 17.53], [-5.36, 9.29, 18.07], [-10.73, 6.19, 19.62], [-1.39, 8.47, 20.25], [-3.9, 8.48, 20.32], [-2.64, 6.29, 20.1], [-2.63, 7.69, 20.73], [-0.19, 5.66, 22.83], [-2.67, 4.76, 22.18], [-2.55, 7.5, 22.25], [-0.07, 6.35, 24.2], [-1.16, 5.77, 25.18], [-9.45, 5.9, 24.84], [-0.2, 7.87, 24.17], [-2.77, 8.02, 24.58], [-6.68, 5.6, 44.33], [-1.32, 7.92, 44.59], [-4.46, 7.92, 44.43], [-8.91, 7.92, 44.43], [-1.32, 5.59, 43.98], [-3.27, 5.6, 42.48], [-10.1, 5.59, 42.48], [-7.87, 7.92, 42.35], [-5.51, 7.91, 42.35], [-1.32, 7.92, 41.3], [-6.69, 5.6, 40.41], [-9.36, 7.92, 39.64], [-4.0, 7.92, 39.65], [-9.38, 5.6, 39.65], [-4.01, 5.6, 39.65], [-1.32, 5.6, 38.89], [-6.68, 7.92, 38.02], [-0.15, 7.93, 36.95], [-2.5, 7.91, 36.94], [-4.7, 5.58, 36.86], [-8.68, 5.61, 36.86], [-1.32, 5.59, 34.86], [-6.68, 7.92, 34.86], [-9.74, 7.94, 34.86], [-3.64, 7.89, 34.86], [-6.69, 5.6, 34.86], [-8.68, 5.62, 32.86], [-4.7, 5.58, 32.86], [-2.51, 7.91, 32.77], [-0.15, 7.93, 32.77], [-6.68, 7.91, 31.69], [-1.32, 5.59, 30.85], [-3.94, 7.85, 29.93], [-9.43, 7.97, 30.08], [-3.9, 5.6, 30.51], [-9.6, 5.6, 29.93], [-6.75, 5.6, 29.22], [-1.35, 7.96, 28.21], [-5.47, 7.86, 27.4], [-7.88, 7.99, 27.59], [-10.07, 5.74, 27.33], [-3.2, 5.23, 26.73], [-6.68, 0.95, 44.33], [-1.32, 3.28, 44.59], [-4.46, 3.27, 44.43], [-8.91, 3.27, 44.43], [-1.32, 0.95, 43.98], [-3.27, 0.95, 42.48], [-10.1, 0.95, 42.48], [-7.87, 3.27, 42.35], [-5.51, 3.27, 42.35], [-1.32, 3.27, 41.3], [-6.69, 0.95, 40.41], [-9.36, 3.27, 39.64], [-4.0, 3.27, 39.65], [-9.38, 0.95, 39.65], [-4.01, 0.95, 39.65], [-1.32, 0.95, 38.89], [-6.68, 3.27, 38.02], [-0.15, 3.28, 36.95], [-2.5, 3.26, 36.94], [-4.7, 0.93, 36.86], [-8.68, 0.97, 36.86], [-1.32, 0.95, 34.86], [-6.68, 3.27, 34.86], [-9.74, 3.29, 34.86], [-3.64, 3.25, 34.86], [-6.69, 0.95, 34.86], [-8.68, 0.97, 32.86], [-4.7, 0.93, 32.86], [-2.51, 3.27, 32.77], [-0.15, 3.29, 32.77], [-6.71, 3.28, 31.7], [-1.35, 0.95, 30.85], [-3.98, 3.32, 30.09], [-9.45, 3.21, 29.94], [-3.8, 0.95, 29.97], [-9.45, 0.96, 30.51], [-6.67, 0.95, 29.23], [-1.32, 3.29, 28.21], [-5.53, 3.33, 27.59], [-7.94, 3.21, 27.39], [-10.2, 0.61, 26.73], [-3.33, 1.09, 27.32]], "relaxed_positions_A": [[-5.36, 9.29, 6.61], [-1.43, 2.27, 6.99], [-3.93, 2.28, 6.99], [-2.69, 0.1, 6.98], [-2.68, 1.55, 7.52], [-5.36, 9.28, 8.92], [-5.36, 3.1, 8.93], [-2.68, 1.54, 9.06], [-5.36, 9.29, 10.45], [-3.95, 3.92, 10.96], [-6.78, 3.91, 10.97], [-5.36, 1.46, 10.96], [-2.68, 1.55, 11.49], [-5.36, 3.1, 13.04], [-4.11, 0.73, 13.58], [-1.26, 0.73, 13.58], [-2.68, 3.19, 13.58], [-2.68, 4.64, 14.11], [-5.36, 3.1, 15.47], [-2.68, 1.55, 15.55], [-2.68, 4.64, 15.64], [-5.36, 3.1, 17.0], [-6.62, 2.37, 17.53], [-4.11, 2.37, 17.53], [-5.36, 4.55, 17.53], [-8.04, 4.64, 18.07], [-2.68, 1.55, 19.62], [-4.09, 3.81, 20.16], [-6.63, 3.85, 20.23], [-5.38, 1.66, 20.07], [-5.36, 3.09, 20.67], [-2.72, 1.43, 22.29], [-5.18, 0.26, 22.16], [-5.31, 2.93, 22.19], [-2.65, 1.67, 23.81], [-3.86, 0.98, 24.51], [-1.38, 0.98, 24.39], [-2.62, 3.16, 24.18], [-5.82, 3.16, 24.55], [-8.04, 4.64, 6.61], [-4.11, 6.91, 6.99], [-6.61, 6.93, 6.99], [-5.37, 4.75, 6.98], [-5.36, 6.19, 7.52], [-8.05, 4.64, 8.92], [-8.04, 7.75, 8.93], [-5.37, 6.18, 9.06], [-8.05, 4.64, 10.45], [-6.63, 8.56, 10.96], [-9.47, 8.56, 10.97], [-8.04, 6.1, 10.96], [-5.36, 6.19, 11.49], [-8.04, 7.74, 13.04], [-6.79, 5.37, 13.58], [-3.94, 5.37, 13.58], [-5.36, 7.84, 13.58], [-5.36, 9.29, 14.11], [-8.04, 7.74, 15.47], [-5.36, 6.19, 15.55], [-5.36, 9.29, 15.64], [-8.04, 7.74, 17.0], [-9.3, 7.02, 17.53], [-6.79, 7.02, 17.53], [-8.04, 9.19, 17.53], [-10.73, 9.29, 18.07], [-5.36, 6.19, 19.62], [-6.78, 8.49, 20.23], [-9.32, 8.45, 20.16], [-8.03, 6.3, 20.07], [-8.05, 7.74, 20.67], [-4.99, 5.9, 21.97], [-8.23, 4.9, 22.16], [-8.1, 7.58, 22.19], [-5.23, 6.18, 23.45], [-6.55, 5.56, 23.91], [-4.07, 5.54, 24.27], [-5.22, 7.68, 23.73], [-7.59, 7.81, 24.55], [-10.73, 9.29, 6.61], [-6.79, 2.27, 6.99], [-9.29, 2.28, 6.99], [-8.06, 0.1, 6.98], [-8.05, 1.55, 7.52], [-0.0, 9.28, 8.92], [-10.72, 3.1, 8.93], [-8.05, 1.54, 9.06], [-0.0, 9.29, 10.45], [-9.31, 3.92, 10.96], [-1.42, 3.91, 10.97], [-10.72, 1.46, 10.96], [-8.04, 1.55, 11.49], [-10.73, 3.1, 13.04], [-9.47, 0.73, 13.58], [-6.62, 0.73, 13.58], [-8.04, 3.19, 13.58], [-8.04, 4.64, 14.11], [-10.73, 3.1, 15.47], [-8.04, 1.55, 15.55], [-8.04, 4.64, 15.64], [-10.73, 3.1, 17.0], [-1.26, 2.37, 17.53], [-9.47, 2.37, 17.53], [-10.73, 4.55, 17.53], [-2.68, 4.64, 18.07], [-8.04, 1.55, 19.62], [-9.5, 3.84, 20.21], [-1.29, 3.85, 20.15], [-0.06, 1.66, 20.13], [-0.05, 3.1, 20.68], [-8.42, 1.26, 21.97], [-0.04, 0.09, 22.19], [-0.12, 3.05, 22.21], [-8.18, 1.53, 23.45], [-9.33, 0.89, 24.27], [-6.85, 0.91, 23.91], [-8.19, 3.04, 23.73], [-10.7, 3.25, 24.59], [-2.68, 4.64, 6.61], [-9.47, 6.91, 6.99], [-1.25, 6.93, 6.99], [-0.01, 4.75, 6.98], [-0.0, 6.19, 7.52], [-2.68, 4.64, 8.92], [-2.68, 7.75, 8.93], [-0.0, 6.18, 9.06], [-2.68, 4.64, 10.45], [-1.26, 8.56, 10.96], [-4.1, 8.56, 10.97], [-2.68, 6.1, 10.96], [-10.73, 6.19, 11.49], [-2.68, 7.74, 13.04], [-1.42, 5.37, 13.58], [-9.3, 5.37, 13.58], [-10.73, 7.84, 13.58], [0.0, 9.29, 14.11], [-2.68, 7.74, 15.47], [-10.73, 6.19, 15.55], [0.0, 9.29, 15.64], [-2.68, 7.74, 17.0], [-3.94, 7.02, 17.53], [-1.42, 7.02, 17.53], [-2.68, 9.19, 17.53], [-5.36, 9.29, 18.07], [-10.73, 6.19, 19.62], [-1.39, 8.5, 20.15], [-3.91, 8.48, 20.21], [-2.62, 6.3, 20.13], [-2.63, 7.74, 20.68], [0.04, 6.07, 22.29], [-2.64, 4.73, 22.19], [-2.56, 7.7, 22.21], [-0.03, 6.31, 23.81], [-1.3, 5.62, 24.39], [-9.54, 5.63, 24.51], [-0.06, 7.8, 24.18], [-2.71, 7.89, 24.59], [-6.69, 5.48, 44.25], [-1.33, 7.81, 44.51], [-4.47, 7.8, 44.36], [-8.92, 7.8, 44.36], [-1.33, 5.48, 43.91], [-3.28, 5.48, 42.41], [-10.11, 5.48, 42.41], [-7.88, 7.8, 42.28], [-5.52, 7.8, 42.28], [-1.33, 7.8, 41.22], [-6.7, 5.48, 40.34], [-9.37, 7.8, 39.57], [-4.01, 7.8, 39.57], [-9.39, 5.48, 39.57], [-4.02, 5.48, 39.57], [-1.33, 5.48, 38.81], [-6.7, 7.8, 37.95], [-0.16, 7.81, 36.87], [-2.51, 7.79, 36.87], [-4.71, 5.46, 36.78], [-8.69, 5.5, 36.78], [-1.33, 5.48, 34.78], [-6.69, 7.8, 34.78], [-9.75, 7.82, 34.78], [-3.65, 7.78, 34.78], [-6.7, 5.48, 34.79], [-8.69, 5.5, 32.78], [-4.71, 5.46, 32.78], [-2.52, 7.8, 32.7], [-0.16, 7.82, 32.69], [-6.7, 7.8, 31.62], [-1.31, 5.48, 30.81], [-3.86, 7.72, 29.84], [-9.57, 7.88, 29.95], [-4.07, 5.48, 30.43], [-9.59, 5.48, 29.94], [-6.72, 5.49, 29.26], [-1.39, 7.73, 27.92], [-5.51, 7.76, 27.36], [-7.88, 7.87, 27.53], [-9.91, 5.58, 27.19], [-3.19, 5.08, 26.55], [-6.69, 0.84, 44.25], [-1.33, 3.16, 44.51], [-4.47, 3.16, 44.36], [-8.92, 3.16, 44.36], [-1.33, 0.83, 43.91], [-3.28, 0.84, 42.41], [-10.11, 0.83, 42.41], [-7.88, 3.16, 42.28], [-5.52, 3.16, 42.28], [-1.33, 3.16, 41.22], [-6.7, 0.84, 40.34], [-9.37, 3.16, 39.57], [-4.01, 3.16, 39.57], [-9.39, 0.84, 39.57], [-4.02, 0.84, 39.57], [-1.33, 0.84, 38.81], [-6.7, 3.16, 37.95], [-0.16, 3.17, 36.87], [-2.51, 3.15, 36.87], [-4.71, 0.82, 36.78], [-8.69, 0.85, 36.78], [-1.33, 0.84, 34.78], [-6.69, 3.16, 34.78], [-9.75, 3.18, 34.78], [-3.65, 3.13, 34.78], [-6.7, 0.84, 34.79], [-8.69, 0.86, 32.78], [-4.71, 0.82, 32.78], [-2.52, 3.15, 32.7], [-0.16, 3.17, 32.69], [-6.69, 3.16, 31.62], [-1.36, 0.83, 30.81], [-3.83, 3.22, 29.95], [-9.54, 3.08, 29.84], [-3.81, 0.83, 29.95], [-9.33, 0.85, 30.43], [-6.68, 0.84, 29.26], [-1.29, 3.08, 27.92], [-5.52, 3.22, 27.53], [-7.9, 3.12, 27.36], [-10.21, 0.44, 26.55], [-3.5, 0.94, 27.19]], "largest_force_eV_per_A": 0.071}, "notes_on_the_results": {"warnings": ["The slab of Sr₃P₂O₈ carries a field, by which its levels are put 0.18 eV lower at the interface than in its middle. The values are less sure for that."]}, "run_times": ["structure search with the learned potential PET-MAD and D3 (240 atoms): 834 s on 16 vCPUs (AMD EPYC).", "r²SCAN+rVV10 potentials and edges of a bulk crystal in our DFT code (13 atoms): 6 s on 16 vCPUs (AMD EPYC).", "HSE06 band edges of a bulk crystal in our DFT code (13 atoms): 11 s on 16 vCPUs (AMD EPYC).", "r²SCAN+rVV10 relaxation of a slab in our DFT code, 6 runs (84 to 240 atoms): 502 to 12,236 s each on 16 vCPUs (AMD EPYC, Intel Xeon).", "r²SCAN+rVV10 single point of a slab in our DFT code, 2 runs (240 atoms): 2,299 to 3,114 s each on 60 vCPUs (AMD EPYC).", "r²SCAN+rVV10 relaxation of a slab in our DFT code, 3 runs (84 to 156 atoms): 109 to 176 s each on 16 vCPUs (AMD EPYC, Intel Xeon).", "r²SCAN+rVV10 single point of a slab in our DFT code, 3 runs (84 to 156 atoms): 75 to 257 s each on 16 vCPUs (AMD EPYC).", "r²SCAN+rVV10 single point of a slab in our DFT code (84 atoms): 618 s on 16 vCPUs (AMD EPYC).", "r²SCAN+rVV10 relaxation of a slab in our DFT code (240 atoms): 3,181 s on 16 vCPUs (Intel Xeon).", "r²SCAN+rVV10 single point of a slab in our DFT code (240 atoms): 398 s on 60 vCPUs (AMD EPYC)."]}